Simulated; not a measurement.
{"series": "Al clusters on Pt(111)", "what_changes": "the number of atoms", "about": "These values are gathered from the members' own records, and the series may have further members that aren't given here. A pair of members is compared in the methods that have both. The methods disagree on it if two put it in opposite orders, each by more than any stated margin, and it's otherwise too close to tell if one is within that margin. Signs are counted likewise. A percentage is null where the mean size is within the margin. Agreement between methods doesn't show that they're right.", "quantities": [{"quantity": "binding of the last atom, against a lone adatom, in eV", "methods_and_checks": ["Slab DFT in our DFT code, on the lowest flat and heaped clusters that a search with learned potentials and DFT found. Each semilocal method relaxed those, and any hybrid's or VASP's values are single points. A positive binding is a gain. One that breaks or much stretches a bond of the slab counts as reacted, and is used only where no other was found, or where most clusters react. A cluster is heaped if an atom sits on top of others, or stands over 1.2 Å above one and clearly further from the slab, so an upright one counts. Any other is called flat, and can be tilted, puckered or even three-dimensional. Either may be a saddle. This method missed our own marks against measurements. In r²SCAN+rVV10, dimers' binding on metals had a median error of 47% (0.09 eV; always guessing the measured median gives 34%), too strong in 6 of 14, with the right sign in 10 of 11 changes over 0.1 eV. Lone atoms' binding, nearly all on metals, had a median error of 26% (0.53 eV; always guessing the measured median gives 15%), too strong in 21 of 26, with the right sign in 48 of 62 changes over 0.1 eV. Whether the flat cluster of six is the lower gave the observed wetting in 50 of 59 pairs, and wrongly said 'wets' in 9 and 'does not wet' in 0, while guessing that metals alone are wetted gets 50. No nitride, silica or passivated face was among these. The search can miss a form's lowest cluster, and the slab, its mesh or a sheet's cell can be too small. A search of twice the effort from another seed, on 25 random pairs whose surface mostly stays intact, ended over 0.1 eV lower for 8 of 129 structures and as much higher for 1 (by at most 1.2 eV, or 11% of that one's binding against free atoms). It found 6 forms that the first hadn't, and missed 3. With a denser mesh (and a metal one layer thicker) or a wider sheet, the binding per atom of 12 clusters of four against free atoms moved by at most 0.09 eV (2%). Heaped less flat moved by at most 0.11 eV (10% of its mean size), but for one case whose new search missed the lowest heap, by 2.0 eV."], "members": [{"member": "2 atoms", "note": "Its own record lists doubts.", "r²SCAN+rVV10": -0.12, "RPBE": -0.1, "PBEsol": -0.1}, {"member": "3 atoms", "note": "Its own record lists doubts.", "r²SCAN+rVV10": -0.15, "RPBE": -0.1, "PBEsol": -0.1}, {"member": "4 atoms", "note": "A reacted structure lies 0.3 eV lower in r²SCAN+rVV10. Its own record lists doubts.", "r²SCAN+rVV10": -0.2, "RPBE": -0.17, "PBEsol": -0.17}, {"member": "5 atoms", "note": "Its own record lists doubts.", "r²SCAN+rVV10": -0.23, "RPBE": -0.21, "PBEsol": -0.2}, {"member": "6 atoms", "note": "A reacted structure lies 1.6 eV lower in r²SCAN+rVV10. Its own record lists doubts.", "r²SCAN+rVV10": -0.29, "RPBE": -0.27, "PBEsol": -0.26}], "agreement": {"margin": 0.05, "all methods": {"on_each_member's_sign": {"agree": 5, "disagree": 0}, "on_each_pair's_order": {"agree": 7, "disagree": 0, "too_close_to_tell": 3}}, "RPBE against r²SCAN+rVV10": {"on_each_member's_sign": {"agree": 5, "disagree": 0}, "on_each_pair's_order": {"agree": 7, "disagree": 0, "too_close_to_tell": 3}, "mean_difference": 0.028, "mean_absolute_difference_as_percent_of_the_mean_size": 14.1, "mean_absolute_difference_in_changes_between_members_as_percent_of_their_mean_size": 16.7}, "PBEsol against r²SCAN+rVV10": {"on_each_member's_sign": {"agree": 5, "disagree": 0}, "on_each_pair's_order": {"agree": 7, "disagree": 0, "too_close_to_tell": 3}, "mean_difference": 0.032, "mean_absolute_difference_as_percent_of_the_mean_size": 16.2, "mean_absolute_difference_in_changes_between_members_as_percent_of_their_mean_size": 14.3}}}, {"quantity": "energy per atom over the bulk metal, in eV", "methods_and_checks": ["Slab DFT in our DFT code, on the lowest flat and heaped clusters that a search with learned potentials and DFT found. Each semilocal method relaxed those, and any hybrid's or VASP's values are single points. A positive binding is a gain. One that breaks or much stretches a bond of the slab counts as reacted, and is used only where no other was found, or where most clusters react. A cluster is heaped if an atom sits on top of others, or stands over 1.2 Å above one and clearly further from the slab, so an upright one counts. Any other is called flat, and can be tilted, puckered or even three-dimensional. Either may be a saddle. This method missed our own marks against measurements. In r²SCAN+rVV10, dimers' binding on metals had a median error of 47% (0.09 eV; always guessing the measured median gives 34%), too strong in 6 of 14, with the right sign in 10 of 11 changes over 0.1 eV. Lone atoms' binding, nearly all on metals, had a median error of 26% (0.53 eV; always guessing the measured median gives 15%), too strong in 21 of 26, with the right sign in 48 of 62 changes over 0.1 eV. Whether the flat cluster of six is the lower gave the observed wetting in 50 of 59 pairs, and wrongly said 'wets' in 9 and 'does not wet' in 0, while guessing that metals alone are wetted gets 50. No nitride, silica or passivated face was among these. The search can miss a form's lowest cluster, and the slab, its mesh or a sheet's cell can be too small. A search of twice the effort from another seed, on 25 random pairs whose surface mostly stays intact, ended over 0.1 eV lower for 8 of 129 structures and as much higher for 1 (by at most 1.2 eV, or 11% of that one's binding against free atoms). It found 6 forms that the first hadn't, and missed 3. With a denser mesh (and a metal one layer thicker) or a wider sheet, the binding per atom of 12 clusters of four against free atoms moved by at most 0.09 eV (2%). Heaped less flat moved by at most 0.11 eV (10% of its mean size), but for one case whose new search missed the lowest heap, by 2.0 eV."], "members": [{"member": "2 atoms", "note": "Its own record lists doubts.", "r²SCAN+rVV10": -1.48, "RPBE": -1.21, "PBEsol": -1.32}, {"member": "3 atoms", "note": "Its own record lists doubts.", "r²SCAN+rVV10": -1.45, "RPBE": -1.2, "PBEsol": -1.31}, {"member": "4 atoms", "note": "A reacted structure lies 0.3 eV lower in r²SCAN+rVV10. Its own record lists doubts.", "r²SCAN+rVV10": -1.42, "RPBE": -1.17, "PBEsol": -1.28}, {"member": "5 atoms", "note": "Its own record lists doubts.", "r²SCAN+rVV10": -1.4, "RPBE": -1.15, "PBEsol": -1.26}, {"member": "6 atoms", "note": "A reacted structure lies 1.6 eV lower in r²SCAN+rVV10. Its own record lists doubts.", "r²SCAN+rVV10": -1.37, "RPBE": -1.12, "PBEsol": -1.23}], "agreement": {"margin": 0.04, "all methods": {"on_each_member's_sign": {"agree": 5, "disagree": 0}, "on_each_pair's_order": {"agree": 5, "disagree": 0, "too_close_to_tell": 5}}, "RPBE against r²SCAN+rVV10": {"on_each_member's_sign": {"agree": 5, "disagree": 0}, "on_each_pair's_order": {"agree": 5, "disagree": 0, "too_close_to_tell": 5}, "mean_difference": 0.254, "mean_absolute_difference_as_percent_of_the_mean_size": 17.8, "mean_absolute_difference_in_changes_between_members_as_percent_of_their_mean_size": 14.8}, "PBEsol against r²SCAN+rVV10": {"on_each_member's_sign": {"agree": 5, "disagree": 0}, "on_each_pair's_order": {"agree": 5, "disagree": 0, "too_close_to_tell": 5}, "mean_difference": 0.144, "mean_absolute_difference_as_percent_of_the_mean_size": 10.1, "mean_absolute_difference_in_changes_between_members_as_percent_of_their_mean_size": 14.8}}}, {"quantity": "heaped less flat, for the whole cluster (positive if flat is lower), in eV", "methods_and_checks": ["Slab DFT in our DFT code, on the lowest flat and heaped clusters that a search with learned potentials and DFT found. Each semilocal method relaxed those, and any hybrid's or VASP's values are single points. A positive binding is a gain. One that breaks or much stretches a bond of the slab counts as reacted, and is used only where no other was found, or where most clusters react. A cluster is heaped if an atom sits on top of others, or stands over 1.2 Å above one and clearly further from the slab, so an upright one counts. Any other is called flat, and can be tilted, puckered or even three-dimensional. Either may be a saddle. This method missed our own marks against measurements. In r²SCAN+rVV10, dimers' binding on metals had a median error of 47% (0.09 eV; always guessing the measured median gives 34%), too strong in 6 of 14, with the right sign in 10 of 11 changes over 0.1 eV. Lone atoms' binding, nearly all on metals, had a median error of 26% (0.53 eV; always guessing the measured median gives 15%), too strong in 21 of 26, with the right sign in 48 of 62 changes over 0.1 eV. Whether the flat cluster of six is the lower gave the observed wetting in 50 of 59 pairs, and wrongly said 'wets' in 9 and 'does not wet' in 0, while guessing that metals alone are wetted gets 50. No nitride, silica or passivated face was among these. The search can miss a form's lowest cluster, and the slab, its mesh or a sheet's cell can be too small. A search of twice the effort from another seed, on 25 random pairs whose surface mostly stays intact, ended over 0.1 eV lower for 8 of 129 structures and as much higher for 1 (by at most 1.2 eV, or 11% of that one's binding against free atoms). It found 6 forms that the first hadn't, and missed 3. With a denser mesh (and a metal one layer thicker) or a wider sheet, the binding per atom of 12 clusters of four against free atoms moved by at most 0.09 eV (2%). Heaped less flat moved by at most 0.11 eV (10% of its mean size), but for one case whose new search missed the lowest heap, by 2.0 eV."], "members": [{"member": "4 atoms", "note": "A reacted structure lies 0.3 eV lower in r²SCAN+rVV10. Its own record lists doubts.", "r²SCAN+rVV10": 1.75, "RPBE": 1.32, "PBEsol": 1.64}, {"member": "5 atoms", "note": "Its own record lists doubts.", "r²SCAN+rVV10": 1.81, "RPBE": 1.38, "PBEsol": 1.71}, {"member": "6 atoms", "note": "A reacted structure lies 1.6 eV lower in r²SCAN+rVV10. Its own record lists doubts.", "r²SCAN+rVV10": 1.84, "RPBE": 1.39, "PBEsol": 1.73}], "agreement": {"margin": 0.05, "all methods": {"on_each_member's_sign": {"agree": 3, "disagree": 0}, "on_each_pair's_order": {"agree": 2, "disagree": 0, "too_close_to_tell": 1}}, "RPBE against r²SCAN+rVV10": {"on_each_member's_sign": {"agree": 3, "disagree": 0}, "on_each_pair's_order": {"agree": 2, "disagree": 0, "too_close_to_tell": 1}, "mean_difference": -0.437, "mean_absolute_difference_as_percent_of_the_mean_size": 24.3, "mean_absolute_difference_in_changes_between_members_as_percent_of_their_mean_size": 22.2}, "PBEsol against r²SCAN+rVV10": {"on_each_member's_sign": {"agree": 3, "disagree": 0}, "on_each_pair's_order": {"agree": 2, "disagree": 0, "too_close_to_tell": 1}, "mean_difference": -0.107, "mean_absolute_difference_as_percent_of_the_mean_size": 5.9, "mean_absolute_difference_in_changes_between_members_as_percent_of_their_mean_size": 11.1}}}]}